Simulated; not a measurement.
{"series": "Adsorption of the fluoromethanes on amorphous HfO₂ with 6.7 F per nm²", "what_changes": "the number of F", "about": "These values are gathered from the members' own records, and the series may have further members that aren't given here. A pair of members is compared in the methods that have both. The methods disagree on it if two put it in opposite orders, each by more than any stated margin, and it's otherwise too close to tell if one is within that margin. Signs are counted likewise. A percentage is null where the mean size is within the margin. Agreement between methods doesn't show that they're right.", "quantities": [{"quantity": "adsorption energy, in eV", "methods_and_checks": ["Plane-wave PAW DFT, with one adsorbate in a periodic slab's cell. A learned potential proposed the poses, r²SCAN+rVV10 relaxed the best, and the other functionals took its lowest structure, which they relaxed again on metals and left as it was elsewhere, so another form may be lower in them. Each value is for the lowest structure found in which the adsorbate stays whole, counted from the clean slab and the free adsorbate, and is negative for binding. A member that reacted in every start, or in effect in its lowest structure, is missing. Reactions weren't searched for and no barrier was calculated, so a member with no remark on a lower product may be only metastable too. Members can also differ in their cell, as each one's coverage shows, and unlike surfaces in their slab's thickness and in how fully they're ended."], "members": [{"member": "CH4", "note": "0.8 per nm²; H partly bonded to the surface's Hf at 2.72 Å, reaching below the outermost atoms; counted from a metastable form of the clean slab; its class is unchecked against measurements", "r²SCAN+rVV10": -0.31, "rev-vdW-DF2": -0.23, "RPBE-D3": -0.27, "HSE06-D3": -0.33, "ωB97M-V": -0.32}, {"member": "CHF3", "note": "0.8 per nm²; F bonded to the surface's Hf at 2.52 Å, reaching below the outermost atoms; counted from a metastable form of the clean slab; its class is unchecked against measurements", "r²SCAN+rVV10": -0.69, "rev-vdW-DF2": -0.49, "RPBE-D3": -0.39, "HSE06-D3": -0.54, "ωB97M-V": -0.7}, {"member": "CF4", "note": "0.8 per nm²; F partly bonded to the surface's Hf at 2.74 Å, reaching below the outermost atoms; counted from a metastable form of the clean slab; its class is unchecked against measurements", "r²SCAN+rVV10": -0.47, "rev-vdW-DF2": -0.29, "RPBE-D3": -0.19, "HSE06-D3": -0.33, "ωB97M-V": -0.46}], "agreement": {"margin": 0.05, "all methods": {"on_each_member's_sign": {"agree": 3, "disagree": 0}, "on_each_pair's_order": {"agree": 2, "disagree": 1}}, "rev-vdW-DF2 against r²SCAN+rVV10": {"on_each_member's_sign": {"agree": 3, "disagree": 0}, "on_each_pair's_order": {"agree": 3, "disagree": 0}, "mean_difference": 0.153, "mean_absolute_difference_as_percent_of_the_mean_size": 31.3, "mean_absolute_difference_in_changes_between_members_as_percent_of_their_mean_size": 31.6}, "RPBE-D3 against r²SCAN+rVV10": {"on_each_member's_sign": {"agree": 3, "disagree": 0}, "on_each_pair's_order": {"agree": 2, "disagree": 1}, "mean_difference": 0.207, "mean_absolute_difference_as_percent_of_the_mean_size": 42.2, "mean_absolute_difference_in_changes_between_members_as_percent_of_their_mean_size": 68.4}, "HSE06-D3 against r²SCAN+rVV10": {"on_each_member's_sign": {"agree": 3, "disagree": 0}, "on_each_pair's_order": {"agree": 2, "disagree": 0, "too_close_to_tell": 1}, "mean_difference": 0.09, "mean_absolute_difference_as_percent_of_the_mean_size": 21.1, "mean_absolute_difference_in_changes_between_members_as_percent_of_their_mean_size": 44.7}, "ωB97M-V against r²SCAN+rVV10": {"on_each_member's_sign": {"agree": 3, "disagree": 0}, "on_each_pair's_order": {"agree": 3, "disagree": 0}, "mean_difference": -0.00333, "mean_absolute_difference_as_percent_of_the_mean_size": 2.0, "mean_absolute_difference_in_changes_between_members_as_percent_of_their_mean_size": 5.3}}}]}